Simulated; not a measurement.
{"material": "P6₃/mmc GaS(0001) on P4₂/mnm MgF₂(100)", "family": "junctions of semiconductors and insulators", "design": {"substrate": "MgF2", "film": "GaS", "fit": 1}, "method": "One abrupt interface between two stoichiometric slabs in vacuum, at 0 K, with the film strained to the substrate. Indices are on the axes of each space group's standard setting. Each crystal was relaxed beforehand in r²SCAN+rVV10 in VASP. The learned potential PET-MAD ranked its faces and endings, and with D3 chose the arrangement, and but for magnetic metals and some other magnets set the film's thinning and inner displacements and each slab's far face, which DFT holds as they are. r²SCAN+rVV10 in our DFT code (PAW, 480 eV, dipole correction) relaxed up to 6 Å on each side of the interface, and the same atoms of each slab alone, for up to three pairs of endings. The values are those of the pair with the highest work of separation less the cost of its two cuts, which is the potential's less what the bare slabs gain in DFT. Band edges are those of the unstrained bulk crystals in HSE06, plus any spin–orbit shift from r²SCAN in VASP, lined up by the atoms' potentials in each slab's middle, and followed to the interface along any field there.", "check_against_measurements": {"summary": "The valence offsets were compared with published measurements on 103 pairs, whatever face was measured, and the conduction offsets on 40, many of them derived from measured gaps. They were 0.91 and 0.93 eV off (root mean square). Half of the valence offsets were within 0.38 eV, but 19 missed by over 1 eV, and the worst by 3.9 eV. Sorted afterwards, those with a face that is said to be made neutral by a partly filled plane, or with a warning of a field, did no better than predicting no change, and those with a gap of over 6 eV were about 1.2 eV off. The work and the dipole are unchecked. About a fifth of the library was added after this comparison: most of its magnets, ordered alloys and semimetals, every crystal of over 24 atoms, and those with Pr, Nd or a noble gas.", "properties": {"valence offset": {"bar": "missed, with a mean error in a change of 0.92 eV, against a bar of 0.35 and 1.76 for predicting no change", "least_change_taken_as_resolved": "0.95 eV"}, "conduction offset": {"bar": "missed, with a mean error in a change of 0.70 eV, against a bar of 0.35 and 1.42 for predicting no change", "least_change_taken_as_resolved": "0.95 eV"}}}, "warnings": ["Nothing tests how far the two crystals would react in time, or whether this interface could be grown. Other faces, endings or oxygen contents can give very different values."], "substrate": {"formula": "MgF2", "space_group": "P4_2/mnm", "lattice_lengths_A": [4.586, 4.586, 3.027], "face": "(100)", "cells_in_the_ending": 1, "outer_planes_before_relaxing": "F, Mg at 0.9 Å, F at 1.8 Å, F at 2.3 Å", "on_the_relaxed_bare_face": "each element's outermost atom lies at a depth of 0.0 Å for F and 1.0 Å for Mg", "hse06_gap_eV": 9.63, "r2scan_rvv10_gap_without_spin_orbit_coupling_eV": 8.14, "spin_orbit_coupling_included": false, "bare_ionisation_energy_eV": 11.62, "bare_electron_affinity_eV": 1.99}, "film": {"formula": "GaS", "space_group": "P6_3/mmc", "lattice_lengths_A": [3.578, 3.578, 15.471], "face": "(0001)", "cells_in_the_ending": 1, "outer_planes_before_relaxing": "S, Ga at 1.1 Å", "on_the_relaxed_bare_face": "each element's outermost atom lies at a depth of 0.0 Å for S and 1.1 Å for Ga", "note": "The lattice lengths are the unstrained crystal's, and the bare levels the strained film's.", "hse06_gap_eV": 2.28, "r2scan_rvv10_gap_without_spin_orbit_coupling_eV": 1.82, "spin_orbit_coupling_included": true, "bare_ionisation_energy_eV": 6.06, "bare_electron_affinity_eV": 3.78}, "fit": "5 cells of GaS(0001) on 4 of MgF₂(100), with [1-100] along [001], in 55.5 Å² and 156 atoms; the film is strained by +2.5% and −2.3% in the plane and +0.2% along its normal", "values": {"valence_offset_eV": 5.48, "conduction_offset_eV": -1.88, "work_of_separation_J_per_m2": 0.2, "shortest_distance_across_A": 3.11, "interface_dipole_eV": -0.09, "alignment": "straddling (type I), with the lower conduction edge in GaS and the higher valence edge in GaS"}, "standard_errors": {}, "definitions": {"valence_offset_eV": "The film's valence edge less the substrate's.", "conduction_offset_eV": "The film's conduction edge less the substrate's.", "work_of_separation_J_per_m2": "The energy to part the interface into two relaxed slabs, with the film still strained.", "shortest_distance_across_A": "The shortest distance between an atom of the substrate and one of the film.", "interface_dipole_eV": "How far joining raises the film's levels against the substrate's, from where a common vacuum level puts them."}, "search": ["the learned potential PET-MAD, with D3's dispersion, relaxed 32 placings, and has a work of separation of 0.22 J/m² for this one", "MgF₂ ends, before relaxing and in one cell of its face, in F, Mg at 0.9 Å, F at 1.8 Å, F at 2.3 Å", "GaS ends, before relaxing and in one cell of its face, in S, Ga at 1.1 Å"], "other_endings": [], "bonding": "shortest distance across 3.11 Å (S–F, the film's atom first); contacts within 1.17 times their covalent radii and 0.7 Å of both atoms' shortest: none", "structure": {"cell_A": [[-6.053, 0.0, 0.0], [-3.027, -9.173, 0.0], [0.0, 0.0, 56.0]], "symbols": "F Mg F F Mg F F Mg F F Mg F F Mg F F Mg F F Mg F F Mg F F Mg F F Mg F F Mg F F Mg F F Mg F F Mg F F Mg F F Mg F F Mg F F Mg F F Mg F F Mg F F Mg F F Mg F F Mg F F Mg F F Mg F F Mg F F Mg F F Mg F F Mg F F Mg F F Mg F F Mg F S Ga Ga S S Ga Ga S S Ga Ga S S Ga Ga S S Ga Ga S S Ga Ga S S Ga Ga S S Ga Ga S S Ga Ga S S Ga Ga S S Ga Ga S S Ga Ga S S Ga Ga S S Ga Ga S S Ga Ga S", "substrate_atoms": 96, "positions_from_the_learned_potential_A": [[-6.05, -2.95, 7.56], [-4.54, -2.35, 8.55], [-6.05, -1.28, 9.39], [-4.54, -3.63, 10.01], [-6.05, -4.58, 10.88], [-4.54, -0.93, 11.77], [-6.05, -3.21, 12.29], [-4.54, -2.29, 13.19], [-6.05, -1.39, 14.1], [-4.54, -3.68, 14.58], [-6.05, -4.59, 15.49], [-4.54, -0.9, 16.39], [-6.05, -3.2, 16.88], [-4.54, -2.29, 17.78], [-6.05, -1.39, 18.69], [-4.54, -3.68, 19.17], [-6.05, -4.59, 20.07], [-4.54, -0.92, 20.98], [-6.05, -3.23, 21.51], [-4.54, -2.29, 22.38], [-6.05, -1.34, 23.26], [-4.54, -3.57, 23.88], [-6.05, -4.64, 24.7], [-4.54, -0.68, 25.68], [-3.03, -2.95, 7.56], [-1.51, -2.35, 8.55], [-3.03, -1.28, 9.39], [-1.51, -3.63, 10.01], [-3.03, -4.58, 10.88], [-1.51, -0.93, 11.77], [-3.03, -3.21, 12.29], [-1.51, -2.29, 13.19], [-3.03, -1.39, 14.1], [-1.51, -3.68, 14.58], [-3.03, -4.59, 15.49], [-1.51, -0.9, 16.39], [-3.03, -3.2, 16.88], [-1.51, -2.29, 17.78], [-3.03, -1.39, 18.69], [-1.51, -3.68, 19.17], [-3.03, -4.59, 20.07], [-1.51, -0.92, 20.98], [-3.03, -3.23, 21.51], [-1.51, -2.29, 22.38], [-3.03, -1.34, 23.26], [-1.51, -3.56, 23.89], [-3.02, -4.65, 24.71], [-1.51, -0.67, 25.69], [-6.05, -7.53, 7.56], [-4.54, -6.94, 8.55], [-6.05, -5.86, 9.39], [-4.54, -8.22, 10.01], [-6.05, -9.17, 10.88], [-4.54, -5.51, 11.77], [-6.05, -7.8, 12.29], [-4.54, -6.88, 13.19], [-6.05, -5.97, 14.1], [-4.54, -8.27, 14.58], [-3.03, 0.0, 15.49], [-4.54, -5.49, 16.39], [-6.05, -7.78, 16.88], [-4.54, -6.88, 17.78], [-6.05, -5.97, 18.69], [-4.54, -8.27, 19.17], [-3.03, 0.0, 20.07], [-4.54, -5.5, 20.98], [-6.05, -7.81, 21.51], [-4.54, -6.88, 22.38], [-6.05, -5.93, 23.26], [-4.54, -8.15, 23.88], [-3.03, -0.05, 24.7], [-4.55, -5.27, 25.68], [-3.03, -7.53, 7.56], [-7.57, -6.94, 8.55], [-3.03, -5.86, 9.39], [-7.57, -8.22, 10.01], [-3.03, -9.17, 10.88], [-7.57, -5.51, 11.77], [-3.03, -7.8, 12.29], [-7.57, -6.88, 13.19], [-3.03, -5.97, 14.1], [-7.57, -8.27, 14.58], [0.0, 0.0, 15.49], [-7.57, -5.49, 16.39], [-3.03, -7.78, 16.88], [-7.57, -6.88, 17.78], [-3.03, -5.97, 18.69], [-7.57, -8.27, 19.17], [0.0, 0.0, 20.07], [-7.57, -5.5, 20.98], [-3.02, -7.81, 21.51], [-7.56, -6.88, 22.38], [-3.02, -5.93, 23.26], [-7.56, -8.14, 23.89], [-6.05, -0.05, 24.71], [-7.56, -5.28, 25.68], [-3.0, -1.13, 48.44], [-2.03, -2.97, 47.36], [-2.02, -2.97, 44.92], [-3.0, -1.13, 43.85], [-2.03, -2.97, 40.68], [-3.01, -1.13, 39.61], [-3.01, -1.13, 37.17], [-2.04, -2.97, 36.09], [-3.0, -1.14, 32.93], [-2.02, -2.97, 31.86], [-2.02, -2.97, 29.43], [-3.0, -1.13, 28.38], [-6.03, -2.96, 48.44], [-5.05, -4.8, 47.36], [-5.05, -4.8, 44.92], [-6.02, -2.97, 43.85], [-5.06, -4.8, 40.68], [-6.04, -2.97, 39.61], [-6.04, -2.97, 37.17], [-5.06, -4.8, 36.09], [-6.03, -2.97, 32.93], [-5.05, -4.8, 31.85], [-5.07, -4.8, 29.4], [-6.05, -2.96, 28.31], [-6.03, -6.63, 48.44], [-5.05, -8.47, 47.36], [-5.05, -8.47, 44.92], [-6.02, -6.64, 43.85], [-5.06, -8.47, 40.68], [-6.04, -6.64, 39.61], [-6.04, -6.64, 37.17], [-5.06, -8.47, 36.09], [-6.03, -6.64, 32.93], [-5.05, -8.47, 31.85], [-5.05, -8.46, 29.41], [-6.03, -6.65, 28.32], [-3.0, -4.8, 48.44], [-8.08, -6.63, 47.36], [-8.07, -6.64, 44.92], [-3.0, -4.8, 43.85], [-8.08, -6.64, 40.68], [-3.01, -4.8, 39.61], [-3.01, -4.8, 37.17], [-8.09, -6.64, 36.09], [-3.0, -4.8, 32.93], [-8.07, -6.64, 31.85], [-8.07, -6.64, 29.41], [-3.0, -4.79, 28.38], [-3.0, -8.47, 48.44], [-5.05, -1.13, 47.36], [-5.05, -1.13, 44.92], [-3.0, -8.47, 43.85], [-5.06, -1.13, 40.68], [-3.01, -8.47, 39.61], [-3.01, -8.47, 37.17], [-5.06, -1.13, 36.09], [-3.0, -8.47, 32.93], [-5.05, -1.14, 31.85], [-5.06, -1.14, 29.4], [-3.0, -8.46, 28.34]], "relaxed_positions_A": [[-6.05, -2.95, 7.56], [-4.54, -2.35, 8.55], [-6.05, -1.28, 9.39], [-4.54, -3.63, 10.01], [-6.05, -4.58, 10.88], [-4.54, -0.93, 11.77], [-6.05, -3.21, 12.29], [-4.54, -2.29, 13.19], [-6.05, -1.39, 14.1], [-4.54, -3.68, 14.58], [-6.05, -4.59, 15.49], [-4.54, -0.9, 16.39], [-6.05, -3.2, 16.88], [-4.54, -2.29, 17.78], [-6.05, -1.39, 18.69], [-4.54, -3.68, 19.17], [-6.05, -4.59, 20.07], [-4.54, -0.93, 20.97], [-6.05, -3.23, 21.51], [-4.54, -2.28, 22.4], [-6.05, -1.32, 23.25], [-4.53, -3.55, 23.9], [-6.05, -4.63, 24.71], [-4.54, -0.72, 25.65], [-3.03, -2.95, 7.56], [-1.51, -2.35, 8.55], [-3.03, -1.28, 9.39], [-1.51, -3.63, 10.01], [-3.03, -4.58, 10.88], [-1.51, -0.93, 11.77], [-3.03, -3.21, 12.29], [-1.51, -2.29, 13.19], [-3.03, -1.39, 14.1], [-1.51, -3.68, 14.58], [-3.03, -4.59, 15.49], [-1.51, -0.9, 16.39], [-3.03, -3.2, 16.88], [-1.51, -2.29, 17.78], [-3.03, -1.39, 18.69], [-1.51, -3.68, 19.17], [-3.03, -4.59, 20.07], [-1.51, -0.93, 20.97], [-3.03, -3.23, 21.51], [-1.51, -2.28, 22.4], [-3.03, -1.32, 23.24], [-1.52, -3.55, 23.9], [-3.03, -4.65, 24.72], [-1.51, -0.72, 25.65], [-6.05, -7.53, 7.56], [-4.54, -6.94, 8.55], [-6.05, -5.86, 9.39], [-4.54, -8.22, 10.01], [-6.05, -9.17, 10.88], [-4.54, -5.51, 11.77], [-6.05, -7.8, 12.29], [-4.54, -6.88, 13.19], [-6.05, -5.97, 14.1], [-4.54, -8.27, 14.58], [-3.03, 0.0, 15.49], [-4.54, -5.49, 16.39], [-6.05, -7.78, 16.88], [-4.54, -6.88, 17.78], [-6.05, -5.97, 18.69], [-4.54, -8.27, 19.17], [-3.03, 0.0, 20.07], [-4.54, -5.51, 20.97], [-6.05, -7.81, 21.51], [-4.54, -6.87, 22.39], [-6.05, -5.9, 23.24], [-4.54, -8.14, 23.9], [-3.03, -0.06, 24.71], [-4.55, -5.31, 25.65], [-3.03, -7.53, 7.56], [-7.57, -6.94, 8.55], [-3.03, -5.86, 9.39], [-7.57, -8.22, 10.01], [-3.03, -9.17, 10.88], [-7.57, -5.51, 11.77], [-3.03, -7.8, 12.29], [-7.57, -6.88, 13.19], [-3.03, -5.97, 14.1], [-7.57, -8.27, 14.58], [0.0, 0.0, 15.49], [-7.57, -5.49, 16.39], [-3.03, -7.78, 16.88], [-7.57, -6.88, 17.78], [-3.03, -5.97, 18.69], [-7.57, -8.27, 19.17], [0.0, 0.0, 20.07], [-7.57, -5.51, 20.97], [-3.03, -7.81, 21.51], [-7.57, -6.87, 22.39], [-3.03, -5.91, 23.25], [-7.56, -8.14, 23.9], [-6.05, -0.05, 24.72], [-7.56, -5.31, 25.65], [-3.01, -1.13, 48.4], [-2.03, -2.96, 47.32], [-2.02, -2.97, 44.88], [-3.0, -1.13, 43.81], [-2.04, -2.97, 40.65], [-3.02, -1.13, 39.57], [-3.02, -1.13, 37.13], [-2.04, -2.97, 36.06], [-3.01, -1.13, 32.89], [-2.02, -2.97, 31.83], [-2.01, -2.97, 29.4], [-3.0, -1.14, 28.35], [-6.04, -2.96, 48.4], [-5.06, -4.8, 47.32], [-5.05, -4.8, 44.88], [-6.03, -2.96, 43.81], [-5.06, -4.8, 40.65], [-6.04, -2.97, 39.57], [-6.05, -2.96, 37.13], [-5.07, -4.8, 36.06], [-6.03, -2.97, 32.89], [-5.06, -4.8, 31.82], [-5.06, -4.81, 29.38], [-6.04, -2.98, 28.29], [-6.04, -6.63, 48.4], [-5.06, -8.47, 47.32], [-5.05, -8.47, 44.88], [-6.03, -6.63, 43.81], [-5.06, -8.47, 40.65], [-6.04, -6.64, 39.57], [-6.05, -6.63, 37.13], [-5.07, -8.47, 36.06], [-6.03, -6.64, 32.89], [-5.05, -8.47, 31.83], [-5.05, -8.47, 29.39], [-6.03, -6.65, 28.31], [-3.01, -4.8, 48.4], [-8.09, -6.63, 47.32], [-8.08, -6.63, 44.88], [-3.0, -4.8, 43.81], [-8.09, -6.64, 40.65], [-3.02, -4.8, 39.57], [-3.02, -4.8, 37.13], [-8.1, -6.63, 36.06], [-3.01, -4.8, 32.89], [-8.08, -6.64, 31.82], [-8.07, -6.64, 29.38], [-3.0, -4.79, 28.34], [-3.01, -8.47, 48.4], [-5.06, -1.13, 47.32], [-5.05, -1.13, 44.88], [-3.0, -8.47, 43.81], [-5.06, -1.13, 40.65], [-3.02, -8.47, 39.57], [-3.02, -8.47, 37.13], [-5.07, -1.13, 36.06], [-3.01, -8.47, 32.89], [-5.06, -1.13, 31.82], [-5.06, -1.14, 29.37], [-3.01, -8.46, 28.3]], "largest_force_eV_per_A": 0.052}, "run_times": ["structure search with the learned potential PET-MAD and D3 (156 atoms): 299 s on 16 vCPUs (AMD EPYC).", "r²SCAN+rVV10 potentials and edges of a bulk crystal in our DFT code, 2 runs (6 to 8 atoms): 3 to 5 s each on 16 vCPUs (AMD EPYC).", "HSE06 band edges of a bulk crystal in our DFT code, 2 runs (6 to 8 atoms): 5 s each on 16 vCPUs (AMD EPYC, Intel Xeon).", "r²SCAN+rVV10 relaxation of a slab in our DFT code, 3 runs (60 to 156 atoms): 39 to 628 s each on 16 vCPUs (AMD EPYC, Intel Xeon).", "r²SCAN+rVV10 single point of a slab in our DFT code, 3 runs (60 to 156 atoms): 23 to 104 s each on 16 vCPUs (AMD EPYC)."]}